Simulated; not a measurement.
{"material": "P4/nmm CaHI(001) on P6₃/mmc WSe₂(0001)", "family": "junctions of semiconductors and insulators", "design": {"substrate": "WSe2", "film": "CaHI", "fit": 1}, "method": "One abrupt interface between two stoichiometric slabs in vacuum, at 0 K, with the film strained to the substrate. Indices are on the axes of each space group's standard setting. Each crystal was relaxed beforehand in r²SCAN+rVV10 in VASP. The learned potential PET-MAD ranked its faces and endings, and with D3 chose the arrangement, and but for magnetic metals and some other magnets set the film's thinning and inner displacements and each slab's far face, which DFT holds as they are. r²SCAN+rVV10 in our DFT code (PAW, 480 eV, dipole correction) relaxed up to 6 Å on each side of the interface, and the same atoms of each slab alone, for up to three pairs of endings. The values are those of the pair with the highest work of separation less the cost of its two cuts, which is the potential's less what the bare slabs gain in DFT. Band edges are those of the unstrained bulk crystals in HSE06, plus any spin–orbit shift from r²SCAN in VASP, lined up by the atoms' potentials in each slab's middle, and followed to the interface along any field there.", "check_against_measurements": {"summary": "The valence offsets were compared with published measurements on 103 pairs, whatever face was measured, and the conduction offsets on 40, many of them derived from measured gaps. They were 0.91 and 0.93 eV off (root mean square). Half of the valence offsets were within 0.38 eV, but 19 missed by over 1 eV, and the worst by 3.9 eV. Sorted afterwards, those with a face that is said to be made neutral by a partly filled plane, or with a warning of a field, did no better than predicting no change, and those with a gap of over 6 eV were about 1.2 eV off. The work and the dipole are unchecked. About a fifth of the library was added after this comparison: most of its magnets, ordered alloys and semimetals, every crystal of over 24 atoms, and those with Pr, Nd or a noble gas.", "properties": {"valence offset": {"bar": "missed, with a mean error in a change of 0.92 eV, against a bar of 0.35 and 1.76 for predicting no change", "least_change_taken_as_resolved": "0.95 eV"}, "conduction offset": {"bar": "missed, with a mean error in a change of 0.70 eV, against a bar of 0.35 and 1.42 for predicting no change", "least_change_taken_as_resolved": "0.95 eV"}}}, "warnings": ["Nothing tests how far the two crystals would react in time, or whether this interface could be grown. Other faces, endings or oxygen contents can give very different values."], "substrate": {"formula": "WSe2", "space_group": "P6_3/mmc", "lattice_lengths_A": [3.299, 3.299, 13.083], "face": "(0001)", "cells_in_the_ending": 1, "outer_planes_before_relaxing": "Se, W at 1.7 Å", "on_the_relaxed_bare_face": "each element's outermost atom lies at a depth of 0.0 Å for Se and 1.7 Å for W", "hse06_gap_eV": 1.42, "r2scan_rvv10_gap_without_spin_orbit_coupling_eV": 1.12, "spin_orbit_coupling_included": true, "bare_ionisation_energy_eV": 5.12, "bare_electron_affinity_eV": 3.7}, "film": {"formula": "CaHI", "space_group": "P4/nmm", "lattice_lengths_A": [4.012, 4.012, 8.758], "face": "(001)", "cells_in_the_ending": 1, "outer_planes_before_relaxing": "I, Ca at 1.6 Å, H₂ at 2.8 Å", "on_the_relaxed_bare_face": "each element's outermost atom lies at a depth of 0.0 Å for I, 1.6 Å for Ca and 2.8 Å for H", "note": "The lattice lengths are the unstrained crystal's, and the bare levels the strained film's.", "hse06_gap_eV": 3.91, "r2scan_rvv10_gap_without_spin_orbit_coupling_eV": 3.6, "spin_orbit_coupling_included": true, "bare_ionisation_energy_eV": 6.63, "bare_electron_affinity_eV": 2.72}, "fit": "3 cells of CaHI(001) on 5 of WSe₂(0001), with [110] along [1-100], in 47.1 Å² and 114 atoms; the film is strained by +0.7% and −3.1% in the plane and +1.9% along its normal", "values": {"valence_offset_eV": -1.51, "conduction_offset_eV": 0.99, "work_of_separation_J_per_m2": 0.25, "shortest_distance_across_A": 3.88, "interface_dipole_eV": 0.01, "alignment": "straddling (type I), with the lower conduction edge in WSe₂ and the higher valence edge in WSe₂"}, "standard_errors": {}, "definitions": {"valence_offset_eV": "The film's valence edge less the substrate's.", "conduction_offset_eV": "The film's conduction edge less the substrate's.", "work_of_separation_J_per_m2": "The energy to part the interface into two relaxed slabs, with the film still strained.", "shortest_distance_across_A": "The shortest distance between an atom of the substrate and one of the film.", "interface_dipole_eV": "How far joining raises the film's levels against the substrate's, from where a common vacuum level puts them."}, "search": ["the learned potential PET-MAD, with D3's dispersion, relaxed 32 placings, and has a work of separation of 0.27 J/m² for this one", "WSe₂ ends, before relaxing and in one cell of its face, in Se, W at 1.7 Å", "CaHI ends, before relaxing and in one cell of its face, in I, Ca at 1.6 Å, H₂ at 2.8 Å"], "other_endings": [], "bonding": "shortest distance across 3.88 Å (I–Se, the film's atom first); contacts within 1.17 times their covalent radii and 0.7 Å of both atoms' shortest: none", "structure": {"cell_A": [[0.0, 5.715, 0.0], [-8.248, -2.857, 0.0], [0.0, 0.0, 64.0]], "symbols": "Se W Se Se W Se Se W Se Se W Se Se W Se Se W Se Se W Se Se W Se Se W Se Se W Se Se W Se Se W Se Se W Se Se W Se Se W Se Se W Se Se W Se Se W Se Se W Se Se W Se I Ca H H Ca I I Ca H H Ca I I Ca H H Ca I I Ca H H Ca I I Ca H H Ca I I Ca H H Ca I I Ca H H Ca I I Ca H H Ca I I Ca H H Ca I", "substrate_atoms": 60, "positions_from_the_learned_potential_A": [[-4.94, 0.95, 6.9], [-6.59, 1.9, 8.56], [-4.95, 0.95, 10.22], [-6.6, 1.9, 13.54], [-4.95, 0.95, 15.2], [-6.6, 1.9, 16.87], [-4.95, 0.95, 20.08], [-6.6, 1.9, 21.75], [-4.95, 0.95, 23.41], [-6.63, 1.91, 26.72], [-4.98, 0.95, 28.39], [-6.63, 1.9, 30.05], [-1.64, 0.95, 6.9], [-3.3, 1.9, 8.56], [-1.65, 0.95, 10.22], [-3.3, 1.9, 13.54], [-1.65, 0.95, 15.2], [-3.3, 1.9, 16.87], [-1.65, 0.95, 20.08], [-3.3, 1.9, 21.75], [-1.65, 0.95, 23.41], [-3.33, 1.91, 26.72], [-1.68, 0.96, 28.38], [-3.33, 1.91, 30.05], [-3.29, 3.8, 6.9], [-4.95, -0.96, 8.56], [-3.3, 3.8, 10.22], [-4.95, -0.95, 13.54], [-3.3, 3.81, 15.2], [-4.95, -0.95, 16.87], [-3.3, 3.81, 20.08], [-4.95, -0.95, 21.75], [-3.3, 3.81, 23.41], [-4.98, -0.95, 26.73], [-3.33, 3.81, 28.39], [-4.98, -0.96, 30.05], [-6.59, -1.91, 6.9], [-8.24, -0.96, 8.56], [-6.59, -1.91, 10.22], [-0.0, 1.9, 13.54], [-6.6, -1.9, 15.2], [-0.0, 1.9, 16.87], [-6.6, -1.9, 20.08], [-0.0, 1.9, 21.75], [-6.6, -1.9, 23.41], [-0.03, 1.91, 26.72], [-6.63, -1.91, 28.39], [-0.03, 1.91, 30.05], [-8.24, 0.95, 6.9], [-1.65, 4.76, 8.56], [-8.24, 0.95, 10.22], [-1.65, 4.76, 13.54], [-0.0, 3.81, 15.2], [-1.65, 4.76, 16.87], [-0.0, 3.81, 20.08], [-1.65, 4.76, 21.75], [-0.0, 3.81, 23.41], [-1.68, 4.77, 26.73], [-0.03, 3.81, 28.39], [-1.68, 4.77, 30.05], [-1.81, 0.45, 57.1], [-7.31, -2.41, 55.48], [-0.43, 4.73, 54.25], [-0.42, 1.89, 54.24], [-1.8, 0.46, 53.02], [-7.3, -2.4, 51.41], [-1.8, 0.46, 48.18], [-7.3, -2.4, 46.57], [-0.43, 4.74, 45.33], [-0.42, 1.88, 45.33], [-1.8, 0.46, 44.1], [-7.3, -2.4, 42.49], [-1.8, 0.46, 39.25], [-7.3, -2.4, 37.67], [-0.43, 4.74, 36.44], [-0.42, 1.89, 36.44], [-1.8, 0.46, 35.23], [-7.3, -2.39, 33.61], [-7.31, 0.45, 57.1], [-4.56, 0.45, 55.48], [-5.93, -0.98, 54.25], [-5.92, 1.89, 54.24], [-7.3, 0.46, 53.02], [-4.55, 0.46, 51.41], [-7.3, 0.46, 48.18], [-4.55, 0.46, 46.57], [-5.92, -0.97, 45.33], [-5.92, 1.88, 45.33], [-7.3, 0.46, 44.1], [-4.55, 0.46, 42.49], [-7.3, 0.46, 39.25], [-4.55, 0.46, 37.67], [-5.93, -0.97, 36.44], [-5.93, 1.89, 36.44], [-7.3, 0.46, 35.22], [-4.55, 0.47, 33.62], [-4.56, 3.3, 57.1], [-1.81, 3.3, 55.48], [-3.18, 1.88, 54.25], [-3.17, -0.97, 54.24], [-4.55, 3.32, 53.02], [-1.8, 3.32, 51.41], [-4.55, 3.31, 48.18], [-1.8, 3.31, 46.57], [-3.17, 1.89, 45.33], [-3.17, -0.97, 45.33], [-4.55, 3.32, 44.1], [-1.8, 3.32, 42.49], [-4.55, 3.31, 39.25], [-1.8, 3.32, 37.67], [-3.18, 1.89, 36.45], [-3.17, -0.97, 36.44], [-4.55, 3.32, 35.22], [-1.8, 3.31, 33.61]], "relaxed_positions_A": [[-4.94, 0.95, 6.9], [-6.59, 1.9, 8.56], [-4.95, 0.95, 10.22], [-6.6, 1.9, 13.54], [-4.95, 0.95, 15.2], [-6.6, 1.9, 16.87], [-4.95, 0.95, 20.08], [-6.6, 1.9, 21.75], [-4.95, 0.95, 23.41], [-6.62, 1.9, 26.7], [-4.98, 0.95, 28.37], [-6.63, 1.9, 30.03], [-1.64, 0.95, 6.9], [-3.3, 1.9, 8.56], [-1.65, 0.95, 10.22], [-3.3, 1.9, 13.54], [-1.65, 0.95, 15.2], [-3.3, 1.9, 16.87], [-1.65, 0.95, 20.08], [-3.3, 1.9, 21.75], [-1.65, 0.95, 23.41], [-3.33, 1.91, 26.7], [-1.68, 0.96, 28.36], [-3.33, 1.91, 30.03], [-3.29, 3.8, 6.9], [-4.95, -0.96, 8.56], [-3.3, 3.8, 10.22], [-4.95, -0.95, 13.54], [-3.3, 3.81, 15.2], [-4.95, -0.95, 16.87], [-3.3, 3.81, 20.08], [-4.95, -0.95, 21.75], [-3.3, 3.81, 23.41], [-4.98, -0.95, 26.7], [-3.33, 3.81, 28.37], [-4.98, -0.96, 30.03], [-6.59, -1.91, 6.9], [-8.24, -0.96, 8.56], [-6.59, -1.91, 10.22], [0.0, 1.9, 13.54], [-6.6, -1.9, 15.2], [0.0, 1.9, 16.87], [-6.6, -1.9, 20.08], [0.0, 1.9, 21.75], [-6.6, -1.9, 23.41], [-0.03, 1.91, 26.7], [-6.63, -1.91, 28.37], [-0.03, 1.91, 30.03], [-8.24, 0.95, 6.9], [-1.65, 4.76, 8.56], [-8.24, 0.95, 10.22], [-1.65, 4.76, 13.54], [0.0, 3.81, 15.2], [-1.65, 4.76, 16.87], [0.0, 3.81, 20.08], [-1.65, 4.76, 21.75], [0.0, 3.81, 23.41], [-1.68, 4.76, 26.7], [-0.03, 3.81, 28.37], [-1.68, 4.77, 30.03], [-1.81, 0.45, 57.11], [-7.31, -2.41, 55.49], [-0.43, 4.74, 54.25], [-0.42, 1.89, 54.25], [-1.8, 0.46, 53.03], [-7.3, -2.39, 51.42], [-1.8, 0.46, 48.19], [-7.3, -2.39, 46.58], [-0.43, 4.75, 45.34], [-0.42, 1.89, 45.34], [-1.8, 0.46, 44.11], [-7.3, -2.39, 42.5], [-1.8, 0.46, 39.26], [-7.3, -2.4, 37.67], [-0.43, 4.75, 36.44], [-0.42, 1.89, 36.45], [-1.8, 0.46, 35.22], [-7.3, -2.39, 33.62], [-7.31, 0.45, 57.11], [-4.56, 0.45, 55.49], [-5.93, -0.98, 54.25], [-5.92, 1.89, 54.25], [-7.3, 0.46, 53.03], [-4.55, 0.46, 51.42], [-7.3, 0.46, 48.19], [-4.55, 0.46, 46.58], [-5.92, -0.97, 45.34], [-5.92, 1.89, 45.34], [-7.3, 0.46, 44.11], [-4.55, 0.46, 42.5], [-7.3, 0.46, 39.26], [-4.55, 0.46, 37.67], [-5.92, -0.97, 36.44], [-5.92, 1.89, 36.45], [-7.3, 0.46, 35.22], [-4.55, 0.47, 33.62], [-4.56, 3.31, 57.11], [-1.81, 3.31, 55.49], [-3.18, 1.88, 54.25], [-3.17, -0.97, 54.25], [-4.55, 3.32, 53.03], [-1.8, 3.32, 51.42], [-4.55, 3.32, 48.19], [-1.8, 3.32, 46.58], [-3.18, 1.89, 45.34], [-3.17, -0.97, 45.34], [-4.55, 3.32, 44.11], [-1.8, 3.32, 42.5], [-4.55, 3.32, 39.26], [-1.8, 3.32, 37.67], [-3.17, 1.89, 36.45], [-3.17, -0.97, 36.44], [-4.55, 3.32, 35.22], [-1.8, 3.31, 33.62]], "largest_force_eV_per_A": 0.012}, "run_times": ["structure search with the learned potential PET-MAD and D3 (114 atoms): 126 s on 16 vCPUs (Intel Xeon).", "r²SCAN+rVV10 potentials and edges of a bulk crystal in our DFT code, 2 runs (6 atoms): 4 to 6 s each on 16 vCPUs (AMD EPYC).", "HSE06 band edges of a bulk crystal in our DFT code, 2 runs (6 atoms): 10 to 15 s each on 16 vCPUs (AMD EPYC).", "r²SCAN+rVV10 relaxation of a slab in our DFT code, 3 runs (54 to 114 atoms): 32 to 165 s each on 16 vCPUs (AMD EPYC).", "r²SCAN+rVV10 single point of a slab in our DFT code, 3 runs (54 to 114 atoms): 59 to 252 s each on 16 vCPUs (AMD EPYC, Intel Xeon)."]}